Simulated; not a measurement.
{"material": "Fm-3m Cs₂ZrCl₆(110) on P4₂/mnm GeO₂(100)", "family": "junctions of semiconductors and insulators", "design": {"substrate": "GeO2", "film": "Cs2ZrCl6", "fit": 1}, "method": "One abrupt interface between two stoichiometric slabs in vacuum, at 0 K, with the film strained to the substrate. Indices are on the axes of each space group's standard setting. Each crystal was relaxed beforehand in r²SCAN+rVV10 in VASP. The learned potential PET-MAD ranked its faces and endings, and with D3 chose the arrangement, and but for magnetic metals and some other magnets set the film's thinning and inner displacements and each slab's far face, which DFT holds as they are. r²SCAN+rVV10 in our DFT code (PAW, 480 eV, dipole correction) relaxed up to 6 Å on each side of the interface, and the same atoms of each slab alone, for up to three pairs of endings. The values are those of the pair with the highest work of separation less the cost of its two cuts, which is the potential's less what the bare slabs gain in DFT. Band edges are those of the unstrained bulk crystals in HSE06, plus any spin–orbit shift from r²SCAN in VASP, lined up by the atoms' potentials in each slab's middle, and followed to the interface along any field there.", "check_against_measurements": {"summary": "The valence offsets were compared with published measurements on 103 pairs, whatever face was measured, and the conduction offsets on 40, many of them derived from measured gaps. They were 0.91 and 0.93 eV off (root mean square). Half of the valence offsets were within 0.38 eV, but 19 missed by over 1 eV, and the worst by 3.9 eV. Sorted afterwards, those with a face that is said to be made neutral by a partly filled plane, or with a warning of a field, did no better than predicting no change, and those with a gap of over 6 eV were about 1.2 eV off. The work and the dipole are unchecked. About a fifth of the library was added after this comparison: most of its magnets, ordered alloys and semimetals, every crystal of over 24 atoms, and those with Pr, Nd or a noble gas.", "properties": {"valence offset": {"bar": "missed, with a mean error in a change of 0.92 eV, against a bar of 0.35 and 1.76 for predicting no change", "least_change_taken_as_resolved": "0.95 eV"}, "conduction offset": {"bar": "missed, with a mean error in a change of 0.70 eV, against a bar of 0.35 and 1.42 for predicting no change", "least_change_taken_as_resolved": "0.95 eV"}}}, "known_limit": "Our DFT code often warns that a k-mesh, which is shifted off Γ, lacks the crystal's symmetry. For 107 bulk crystals with that warning, the HSE06 gaps were within 0.1 eV of VASP's. Its effect on the slabs is untested.", "warnings": ["Nothing tests how far the two crystals would react in time, or whether this interface could be grown. Other faces, endings or oxygen contents can give very different values."], "caution": "Some of these results are doubtful; see the notes after them.", "substrate": {"formula": "GeO2", "space_group": "P4_2/mnm", "lattice_lengths_A": [4.4, 4.4, 2.875], "face": "(100)", "cells_in_the_ending": 1, "outer_planes_before_relaxing": "O, Ge at 0.9 Å, O at 1.7 Å, O at 2.2 Å", "on_the_relaxed_bare_face": "each element's outermost atom lies at a depth of 0.0 Å for O and 1.0 Å for Ge", "hse06_gap_eV": 3.75, "r2scan_rvv10_gap_without_spin_orbit_coupling_eV": 2.51, "spin_orbit_coupling_included": true, "bare_ionisation_energy_eV": 9.6, "bare_electron_affinity_eV": 5.85}, "film": {"formula": "Cs2ZrCl6", "space_group": "Fm-3m", "lattice_lengths_A": [10.317, 10.317, 10.317], "face": "(110)", "cells_in_the_ending": 1, "outer_planes_before_relaxing": "Cl₂, Cs₂ZrCl₂ at 1.7 Å (the cut goes through a plane of Cl₄, and leaves it partly filled, with Cl₂)", "on_the_relaxed_bare_face": "each element's outermost atom lies at a depth of 0.0 Å for Cl, 1.6 Å for Zr and 1.8 Å for Cs", "note": "The lattice lengths are the unstrained crystal's, and the bare levels the strained film's.", "hse06_gap_eV": 4.92, "r2scan_rvv10_gap_without_spin_orbit_coupling_eV": 4.04, "spin_orbit_coupling_included": true, "bare_ionisation_energy_eV": 8.15, "bare_electron_affinity_eV": 3.22}, "fit": "1 cell of Cs₂ZrCl₆(110) on 6 of GeO₂(100), with [1-10] along [01-2], in 75.9 Å² and 189 atoms; the film is strained by +4.5% and −3.5% in the plane and +0.2% along its normal", "values": {"valence_offset_eV": 1.44, "conduction_offset_eV": 2.62, "work_of_separation_J_per_m2": 0.12, "shortest_distance_across_A": 3.11, "interface_dipole_eV": -0.01, "alignment": "staggered (type II), with the lower conduction edge in GeO₂ and the higher valence edge in Cs₂ZrCl₆"}, "standard_errors": {}, "definitions": {"valence_offset_eV": "The film's valence edge less the substrate's.", "conduction_offset_eV": "The film's conduction edge less the substrate's.", "work_of_separation_J_per_m2": "The energy to part the interface into two relaxed slabs, with the film still strained.", "shortest_distance_across_A": "The shortest distance between an atom of the substrate and one of the film.", "interface_dipole_eV": "How far joining raises the film's levels against the substrate's, from where a common vacuum level puts them."}, "search": ["the learned potential PET-MAD, with D3's dispersion, relaxed 32 placings, and has a work of separation of 0.15 J/m² for this one", "GeO₂ ends, before relaxing and in one cell of its face, in O, Ge at 0.9 Å, O at 1.7 Å, O at 2.2 Å", "Cs₂ZrCl₆ ends, before relaxing and in one cell of its face, in Cl₂, Cs₂ZrCl₂ at 1.7 Å (the cut goes through a plane of Cl₄, and leaves it partly filled, with Cl₂)"], "other_endings": [], "bonding": "shortest distance across 3.11 Å (Cl–O, the film's atom first); contacts within 1.17 times their covalent radii and 0.7 Å of both atoms' shortest: none", "structure": {"cell_A": [[5.751, 4.4, 0.0], [-5.751, 8.799, 0.0], [0.0, 0.0, 51.2]], "symbols": "O Ge O O Ge O O Ge O O Ge O O Ge O O Ge O O Ge O O Ge O O Ge O O Ge O O Ge O O Ge O O Ge O O Ge O O Ge O O Ge O O Ge O O Ge O O Ge O O Ge O O Ge O O Ge O O Ge O O Ge O O Ge O O Ge O O Ge O O Ge O O Ge O O Ge O O Ge O O Ge O O Ge O O Ge O O Ge O O Ge O O Ge O O Ge O O Ge O O Ge O O Ge O O Ge O O Ge O O Ge O O Ge O O Ge O O Ge O O Ge O Cl Cl Cs Cs Zr Cl Cl Cl Cl Cl Cl Cs Cs Zr Cl Cl Cl Cl Cl Cl Cs Cs Zr Cl Cl Cl Cl Cl Cl Cs Cs Zr Cl Cl Cl Cl Cl Cl Cs Cs Zr Cl Cl Cl Cl", "substrate_atoms": 144, "positions_from_the_learned_potential_A": [[-2.88, 6.0, 6.67], [-1.44, 6.52, 7.64], [-2.88, 7.6, 8.41], [-1.44, 5.32, 9.02], [-2.88, 4.4, 9.84], [-1.44, 7.94, 10.68], [-2.88, 5.74, 11.19], [-1.44, 6.6, 12.04], [-2.88, 7.46, 12.89], [-1.44, 5.26, 13.38], [2.88, 8.8, 14.24], [-1.44, 7.94, 15.09], [-2.88, 5.74, 15.58], [-1.44, 6.6, 16.44], [-2.88, 7.46, 17.29], [-1.44, 5.26, 17.78], [2.88, 8.8, 18.64], [-1.44, 7.95, 19.5], [-2.87, 5.74, 20.0], [-1.44, 6.6, 20.84], [-2.87, 7.52, 21.66], [-1.44, 5.41, 22.28], [2.88, 8.73, 23.04], [-1.42, 8.19, 24.0], [-2.88, 10.4, 6.67], [-1.44, 10.92, 7.64], [2.88, 3.2, 8.41], [-1.44, 9.72, 9.02], [-2.88, 8.8, 9.84], [4.31, 3.54, 10.68], [-2.88, 10.14, 11.19], [-1.44, 11.0, 12.04], [2.88, 3.06, 12.89], [-1.44, 9.65, 13.38], [-2.88, 8.8, 14.24], [4.31, 3.54, 15.09], [-2.88, 10.14, 15.58], [-1.44, 11.0, 16.44], [2.88, 3.06, 17.29], [-1.44, 9.65, 17.78], [-2.88, 8.8, 18.64], [4.31, 3.55, 19.5], [-2.88, 10.14, 20.0], [-1.44, 11.0, 20.84], [2.87, 3.12, 21.67], [-1.44, 9.81, 22.28], [-2.87, 8.72, 23.03], [4.3, 3.83, 24.02], [-0.0, 1.6, 6.67], [1.44, 2.12, 7.64], [0.0, 3.2, 8.41], [-4.31, 9.72, 9.02], [0.0, 0.0, 9.84], [1.44, 3.54, 10.68], [-0.0, 1.34, 11.19], [1.44, 2.2, 12.04], [-0.0, 3.06, 12.89], [-4.31, 9.65, 13.38], [0.0, 0.0, 14.24], [1.44, 3.54, 15.09], [0.0, 1.34, 15.58], [1.44, 2.2, 16.44], [-0.0, 3.06, 17.29], [-4.31, 9.65, 17.78], [0.0, 0.0, 18.64], [1.44, 3.55, 19.5], [0.0, 1.35, 20.0], [1.44, 2.2, 20.84], [0.0, 3.12, 21.67], [-4.32, 9.81, 22.27], [-0.0, 13.12, 23.03], [1.44, 3.84, 24.04], [-0.0, 6.0, 6.67], [1.44, 6.52, 7.64], [0.0, 7.6, 8.41], [1.44, 5.32, 9.02], [0.0, 4.4, 9.84], [1.44, 7.94, 10.68], [-0.0, 5.74, 11.19], [1.44, 6.6, 12.04], [0.0, 7.46, 12.89], [1.44, 5.26, 13.38], [0.0, 4.4, 14.24], [1.44, 7.94, 15.09], [-0.0, 5.74, 15.58], [1.44, 6.6, 16.44], [0.0, 7.46, 17.29], [1.44, 5.26, 17.78], [0.0, 4.4, 18.64], [1.44, 7.95, 19.5], [-0.0, 5.74, 20.0], [1.44, 6.61, 20.83], [0.0, 7.52, 21.66], [1.44, 5.41, 22.27], [0.0, 4.33, 23.04], [1.44, 8.21, 24.03], [-0.0, 10.4, 6.67], [1.44, 10.92, 7.64], [0.0, 12.0, 8.41], [1.44, 9.72, 9.02], [0.0, 8.8, 9.84], [-4.31, 7.94, 10.68], [-0.0, 10.14, 11.19], [1.44, 11.0, 12.04], [-0.0, 11.85, 12.89], [1.44, 9.65, 13.38], [0.0, 8.8, 14.24], [-4.31, 7.94, 15.09], [-0.0, 10.14, 15.58], [1.44, 11.0, 16.44], [-0.0, 11.85, 17.29], [1.44, 9.65, 17.78], [0.0, 8.8, 18.64], [-4.31, 7.95, 19.5], [-0.0, 10.14, 20.01], [-4.31, 6.6, 20.84], [-0.0, 11.92, 21.66], [1.44, 9.8, 22.28], [0.01, 8.73, 23.03], [-4.31, 8.18, 23.99], [2.87, 6.0, 6.67], [4.31, 6.52, 7.64], [2.88, 7.6, 8.41], [4.31, 5.32, 9.02], [2.88, 4.4, 9.84], [-1.44, 3.54, 10.68], [2.88, 5.74, 11.19], [4.31, 6.6, 12.04], [2.88, 7.46, 12.89], [4.31, 5.26, 13.38], [2.88, 4.4, 14.24], [-1.44, 3.54, 15.09], [2.88, 5.74, 15.58], [4.31, 6.6, 16.44], [2.88, 7.46, 17.29], [4.31, 5.26, 17.78], [2.88, 4.4, 18.64], [-1.44, 3.55, 19.5], [2.87, 5.75, 20.0], [-1.44, 2.21, 20.84], [2.88, 7.52, 21.67], [4.31, 5.41, 22.26], [2.88, 4.34, 23.03], [-1.43, 3.81, 24.03], [-0.04, 11.1, 44.53], [-2.92, 8.85, 44.53], [-0.01, 7.99, 42.71], [2.8, 3.17, 42.69], [-4.35, 7.78, 42.88], [-0.08, 0.97, 42.81], [-2.88, 5.78, 42.8], [-2.98, 8.8, 41.05], [0.02, 11.15, 41.05], [-0.01, 4.57, 40.91], [2.8, 6.59, 40.91], [0.03, 1.18, 39.16], [-3.0, 5.58, 39.16], [1.39, 5.58, 39.14], [-0.02, 7.61, 39.13], [2.81, 3.55, 39.13], [2.81, 6.6, 37.39], [-0.02, 4.56, 37.39], [-0.02, 11.16, 37.24], [-2.94, 8.8, 37.24], [-0.0, 7.8, 35.5], [2.78, 3.36, 35.49], [-4.36, 7.78, 35.49], [-0.02, 1.02, 35.49], [-2.95, 5.74, 35.49], [-2.94, 8.8, 33.74], [-0.02, 11.16, 33.74], [-0.02, 4.56, 33.59], [2.81, 6.6, 33.59], [0.02, 1.21, 31.79], [-3.0, 5.57, 31.79], [1.4, 5.58, 31.82], [-0.03, 7.6, 31.85], [2.82, 3.56, 31.85], [2.8, 6.62, 30.07], [0.01, 4.54, 30.07], [-0.03, 11.14, 29.97], [-3.0, 8.8, 30.05], [0.07, 7.97, 28.12], [2.78, 3.28, 28.08], [-4.35, 7.79, 28.19], [-0.09, 0.98, 28.25], [-2.84, 5.81, 28.29], [-2.87, 8.95, 26.66], [0.06, 11.08, 26.51]], "relaxed_positions_A": [[-2.88, 6.0, 6.67], [-1.44, 6.52, 7.64], [-2.88, 7.6, 8.41], [-1.44, 5.32, 9.02], [-2.88, 4.4, 9.84], [-1.44, 7.94, 10.68], [-2.88, 5.74, 11.19], [-1.44, 6.6, 12.04], [-2.88, 7.46, 12.89], [-1.44, 5.26, 13.38], [2.88, 8.8, 14.24], [-1.44, 7.94, 15.09], [-2.88, 5.74, 15.58], [-1.44, 6.6, 16.44], [-2.88, 7.46, 17.29], [-1.44, 5.26, 17.78], [2.88, 8.8, 18.64], [-1.44, 7.93, 19.48], [-2.88, 5.74, 20.0], [-1.44, 6.6, 20.84], [-2.87, 7.52, 21.64], [-1.44, 5.39, 22.26], [2.88, 8.72, 23.03], [-1.42, 8.14, 23.98], [-2.88, 10.4, 6.67], [-1.44, 10.92, 7.64], [2.88, 3.2, 8.41], [-1.44, 9.72, 9.02], [-2.88, 8.8, 9.84], [4.31, 3.54, 10.68], [-2.88, 10.14, 11.19], [-1.44, 11.0, 12.04], [2.88, 3.06, 12.89], [-1.44, 9.65, 13.38], [-2.88, 8.8, 14.24], [4.31, 3.54, 15.09], [-2.88, 10.14, 15.58], [-1.44, 11.0, 16.44], [2.88, 3.06, 17.29], [-1.44, 9.65, 17.78], [-2.88, 8.8, 18.64], [4.31, 3.54, 19.49], [-2.87, 10.13, 20.0], [-1.44, 10.99, 20.84], [2.87, 3.12, 21.65], [-1.43, 9.79, 22.27], [-2.87, 8.71, 23.04], [4.3, 3.81, 24.0], [-0.0, 1.6, 6.67], [1.44, 2.12, 7.64], [0.0, 3.2, 8.41], [-4.31, 9.72, 9.02], [0.0, 0.0, 9.84], [1.44, 3.54, 10.68], [-0.0, 1.34, 11.19], [1.44, 2.2, 12.04], [0.0, 3.06, 12.89], [-4.31, 9.65, 13.38], [0.0, 0.0, 14.24], [1.44, 3.54, 15.09], [0.0, 1.34, 15.58], [1.44, 2.2, 16.44], [0.0, 3.06, 17.29], [-4.31, 9.65, 17.78], [0.0, 0.0, 18.64], [1.44, 3.54, 19.48], [0.0, 1.34, 20.0], [1.44, 2.19, 20.84], [-0.0, 3.12, 21.65], [-4.32, 9.8, 22.27], [-0.0, 13.11, 23.03], [1.43, 3.82, 24.02], [-0.0, 6.0, 6.67], [1.44, 6.52, 7.64], [0.0, 7.6, 8.41], [1.44, 5.32, 9.02], [0.0, 4.4, 9.84], [1.44, 7.94, 10.68], [-0.0, 5.74, 11.19], [1.44, 6.6, 12.04], [0.0, 7.46, 12.89], [1.44, 5.26, 13.38], [0.0, 4.4, 14.24], [1.44, 7.94, 15.09], [0.0, 5.74, 15.58], [1.44, 6.6, 16.44], [0.0, 7.46, 17.29], [1.44, 5.26, 17.78], [0.0, 4.4, 18.64], [1.44, 7.93, 19.48], [-0.0, 5.74, 19.99], [1.44, 6.6, 20.83], [0.0, 7.52, 21.64], [1.44, 5.4, 22.26], [-0.0, 4.32, 23.03], [1.44, 8.18, 24.0], [-0.0, 10.4, 6.67], [1.44, 10.92, 7.64], [0.0, 12.0, 8.41], [1.44, 9.72, 9.02], [0.0, 8.8, 9.84], [-4.31, 7.94, 10.68], [-0.0, 10.14, 11.19], [1.44, 11.0, 12.04], [0.0, 11.85, 12.89], [1.44, 9.65, 13.38], [0.0, 8.8, 14.24], [-4.31, 7.94, 15.09], [0.0, 10.14, 15.58], [1.44, 11.0, 16.44], [0.0, 11.85, 17.29], [1.44, 9.65, 17.78], [0.0, 8.8, 18.64], [-4.31, 7.93, 19.48], [0.0, 10.13, 20.0], [-4.31, 6.6, 20.84], [-0.01, 11.91, 21.65], [1.44, 9.79, 22.26], [0.01, 8.72, 23.03], [-4.31, 8.15, 23.97], [2.87, 6.0, 6.67], [4.31, 6.52, 7.64], [2.88, 7.6, 8.41], [4.31, 5.32, 9.02], [2.88, 4.4, 9.84], [-1.44, 3.54, 10.68], [2.88, 5.74, 11.19], [4.31, 6.6, 12.04], [2.88, 7.46, 12.89], [4.31, 5.26, 13.38], [2.88, 4.4, 14.24], [-1.44, 3.54, 15.09], [2.88, 5.74, 15.58], [4.31, 6.6, 16.44], [2.88, 7.46, 17.29], [4.31, 5.26, 17.78], [2.88, 4.4, 18.64], [-1.44, 3.54, 19.49], [2.87, 5.74, 19.99], [-1.44, 2.2, 20.84], [2.88, 7.52, 21.65], [4.31, 5.39, 22.25], [2.87, 4.33, 23.02], [-1.44, 3.79, 24.0], [-0.04, 11.11, 44.49], [-2.91, 8.85, 44.49], [-0.01, 7.99, 42.67], [2.81, 3.18, 42.65], [-4.35, 7.78, 42.84], [-0.07, 0.98, 42.77], [-2.88, 5.79, 42.76], [-2.98, 8.81, 41.01], [0.03, 11.15, 41.01], [-0.0, 4.57, 40.87], [2.81, 6.59, 40.87], [0.04, 1.19, 39.12], [-2.99, 5.59, 39.12], [1.4, 5.58, 39.1], [-0.02, 7.61, 39.09], [2.81, 3.55, 39.09], [2.81, 6.6, 37.35], [-0.02, 4.56, 37.35], [-0.02, 11.16, 37.2], [-2.94, 8.8, 37.2], [0.0, 7.8, 35.45], [2.79, 3.37, 35.45], [-4.35, 7.78, 35.45], [-0.01, 1.02, 35.45], [-2.95, 5.75, 35.45], [-2.94, 8.8, 33.7], [-0.02, 11.16, 33.7], [-0.02, 4.56, 33.55], [2.81, 6.6, 33.55], [0.03, 1.21, 31.8], [-2.99, 5.56, 31.8], [1.4, 5.58, 31.8], [-0.03, 7.61, 31.81], [2.83, 3.56, 31.81], [2.8, 6.61, 30.04], [-0.0, 4.55, 30.04], [-0.0, 11.13, 29.93], [-2.99, 8.79, 30.0], [0.04, 7.97, 28.21], [2.78, 3.24, 28.2], [-4.34, 7.78, 28.15], [-0.1, 0.95, 28.19], [-2.83, 5.81, 28.19], [-2.89, 8.99, 26.6], [0.05, 11.05, 26.45]], "largest_force_eV_per_A": 0.134}, "notes_on_the_results": {"warnings": ["Cs₂ZrCl₆'s bare levels, and so the dipole, are those of its partly filled plane, and may be far from a real surface's. So may the line-up, where the crystals hardly bond."]}, "run_times": ["structure search with the learned potential PET-MAD and D3 (189 atoms): 769 s on 16 vCPUs (AMD EPYC).", "r²SCAN+rVV10 potentials and edges of a bulk crystal in our DFT code, 2 runs (6 to 9 atoms): 4 to 8 s each on 16 vCPUs (AMD EPYC).", "HSE06 band edges of a bulk crystal in our DFT code, 2 runs (6 to 9 atoms): 5 to 10 s each on 16 vCPUs (AMD EPYC).", "r²SCAN+rVV10 relaxation of a slab in our DFT code, 3 runs (45 to 189 atoms): 63 to 3,156 s each on 16 vCPUs (Intel Xeon).", "r²SCAN+rVV10 single point of a slab in our DFT code, 3 runs (45 to 189 atoms): 36 to 207 s each on 16 vCPUs (Intel Xeon)."]}